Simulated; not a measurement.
{"series": "Ordered monolayers: R = 11-hydroxyundecyl; bare monoclinic HfO₂(001); 2.53 molecules per nm²", "what_changes": "the head", "about": "These values are gathered from the members' own records, and the series may have further members that aren't given here. A pair of members is compared in the methods that have both. The methods disagree on it if two put it in opposite orders, each by more than any stated margin, and it's otherwise too close to tell if one is within that margin. Signs are counted likewise. A percentage is null where the mean size is within the margin. Agreement between methods doesn't show that they're right.", "quantities": [{"quantity": "the energy of the equation, per molecule, in eV", "methods_and_checks": ["Plane-wave PAW DFT in VASP 6.6.1, at 0 K with no vibrations. rev-vdW-DF2 relaxed the structures, and r²SCAN+rVV10, optB88-vdW and BEEF-vdW are single points on those. These calculations missed our marks against measured monolayers, as their changes of work function are off by 69 to 87%, mostly too negative, and their energies are unchecked. A second, harder search of 55 random layers found a packing over 0.1 eV lower for 3 of them, by up to 0.3 eV (16%). It moved their changes of work function, which depend strongly on the packing, by about 0.14 eV (12%) on average, and by up to 1.6 eV."], "members": [{"member": "R–COOH → RCOO* + H*", "note": "One of the face's O has moved by 2.1 Å under the layer, and the values include that change of the face.", "rev-vdW-DF2": -3.31, "r²SCAN+rVV10": -3.62, "optB88-vdW": -3.82, "BEEF-vdW": -2.69}, {"member": "R–PO(OH)₂ → RPO₃H* + H*", "note": "Protons moved as it relaxed. In each cell the molecules have given 4 to the face, where by the equation they give 2. The values are of the relaxed structure. One of the face's O has moved by 2.8 Å under the layer, and the values include that change of the face.", "rev-vdW-DF2": -4.48, "r²SCAN+rVV10": -4.99, "optB88-vdW": -5.0, "BEEF-vdW": -3.47}, {"member": "R–SH → RS* + H*", "note": "One of the face's O has moved by 1.7 Å under the layer, and the values include that change of the face.", "rev-vdW-DF2": -2.3, "r²SCAN+rVV10": -2.54, "optB88-vdW": -2.74, "BEEF-vdW": -1.77}], "agreement": {"margin": 0.1, "all methods": {"on_each_member's_sign": {"agree": 3, "disagree": 0}, "on_each_pair's_order": {"agree": 3, "disagree": 0}}, "r²SCAN+rVV10 against rev-vdW-DF2": {"on_each_member's_sign": {"agree": 3, "disagree": 0}, "on_each_pair's_order": {"agree": 3, "disagree": 0}, "mean_difference": -0.353, "mean_absolute_difference_as_percent_of_the_mean_size": 10.5, "mean_absolute_difference_in_changes_between_members_as_percent_of_their_mean_size": 12.4}, "optB88-vdW against rev-vdW-DF2": {"on_each_member's_sign": {"agree": 3, "disagree": 0}, "on_each_pair's_order": {"agree": 3, "disagree": 0}, "mean_difference": -0.49, "mean_absolute_difference_as_percent_of_the_mean_size": 14.6, "mean_absolute_difference_in_changes_between_members_as_percent_of_their_mean_size": 3.7}, "BEEF-vdW against rev-vdW-DF2": {"on_each_member's_sign": {"agree": 3, "disagree": 0}, "on_each_pair's_order": {"agree": 3, "disagree": 0}, "mean_difference": 0.72, "mean_absolute_difference_as_percent_of_the_mean_size": 21.4, "mean_absolute_difference_in_changes_between_members_as_percent_of_their_mean_size": 22.0}}}, {"quantity": "the change of work function, in eV", "methods_and_checks": ["Plane-wave PAW DFT in VASP 6.6.1, at 0 K with no vibrations. rev-vdW-DF2 relaxed the structures, and r²SCAN+rVV10, optB88-vdW and BEEF-vdW are single points on those. These calculations missed our marks against measured monolayers, as their changes of work function are off by 69 to 87%, mostly too negative, and their energies are unchecked. A second, harder search of 55 random layers found a packing over 0.1 eV lower for 3 of them, by up to 0.3 eV (16%). It moved their changes of work function, which depend strongly on the packing, by about 0.14 eV (12%) on average, and by up to 1.6 eV."], "members": [{"member": "R–COOH → RCOO* + H*", "note": "One of the face's O has moved by 2.1 Å under the layer, and the values include that change of the face.", "rev-vdW-DF2": -2.04, "r²SCAN+rVV10": -2.08, "optB88-vdW": -2.04, "BEEF-vdW": -1.99}, {"member": "R–PO(OH)₂ → RPO₃H* + H*", "note": "Protons moved as it relaxed. In each cell the molecules have given 4 to the face, where by the equation they give 2. The values are of the relaxed structure. One of the face's O has moved by 2.8 Å under the layer, and the values include that change of the face.", "rev-vdW-DF2": -1.79, "r²SCAN+rVV10": -1.82, "optB88-vdW": -1.79, "BEEF-vdW": -1.72}, {"member": "R–SH → RS* + H*", "note": "One of the face's O has moved by 1.7 Å under the layer, and the values include that change of the face.", "rev-vdW-DF2": -1.44, "r²SCAN+rVV10": -1.43, "optB88-vdW": -1.43, "BEEF-vdW": -1.38}], "agreement": {"margin": 0.3, "all methods": {"on_each_member's_sign": {"agree": 3, "disagree": 0}, "on_each_pair's_order": {"agree": 2, "disagree": 0, "too_close_to_tell": 1}}, "r²SCAN+rVV10 against rev-vdW-DF2": {"on_each_member's_sign": {"agree": 3, "disagree": 0}, "on_each_pair's_order": {"agree": 2, "disagree": 0, "too_close_to_tell": 1}, "mean_difference": -0.02, "mean_absolute_difference_as_percent_of_the_mean_size": 1.5, "mean_absolute_difference_in_changes_between_members_as_percent_of_their_mean_size": 8.3}, "optB88-vdW against rev-vdW-DF2": {"on_each_member's_sign": {"agree": 3, "disagree": 0}, "on_each_pair's_order": {"agree": 2, "disagree": 0, "too_close_to_tell": 1}, "mean_difference": 0.00333, "mean_absolute_difference_as_percent_of_the_mean_size": 0.2, "mean_absolute_difference_in_changes_between_members_as_percent_of_their_mean_size": 1.7}, "BEEF-vdW against rev-vdW-DF2": {"on_each_member's_sign": {"agree": 3, "disagree": 0}, "on_each_pair's_order": {"agree": 2, "disagree": 0, "too_close_to_tell": 1}, "mean_difference": 0.06, "mean_absolute_difference_as_percent_of_the_mean_size": 3.4, "mean_absolute_difference_in_changes_between_members_as_percent_of_their_mean_size": 3.3}}}]}